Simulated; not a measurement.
{"property": "nucleation of a metal on a surface: a small cluster, flat against heaped", "metal": "Ru", "atoms": 4, "substrate": "monolayer WSe₂", "series": ["Ru clusters on monolayer WSe₂, by the number of atoms", "Clusters of 4 atoms on monolayer WSe₂, by the metal", "Clusters of 4 Ru atoms, by the substrate"], "slab": "It's one free-standing layer. Its cell has 48 atoms.", "method": "Plane-wave PAW DFT, with a dipole correction, a 2×2 k-mesh and 0.03 eV of Gaussian smearing, from which the energies are extrapolated to none. r²SCAN+rVV10 (cutoff 450 eV) chose the structures. PBEsol (420 eV) and rev-vdW-DF2 (420 eV) relaxed those again wherever they give a value, with no wider search. Each of these has its own lattice constant. HSE06+D3(BJ) (420 eV) gives single points on r²SCAN+rVV10's structures. In the DFT code each final energy had a search for lower electronic states with collinear spins, which doesn't try every magnetic order. There is no spin–orbit, zero-point or thermal term, and no vibrations were calculated. The free atom is in each method's lowest state, which needn't be the real atom's.", "search": "The learned potentials PET-MAD-S v1.6.0 and PET-OMat-S v1.0.0 (with D3) and a third one relaxed 450 random, grown and altered starts, and any that split or came within 4.3 Å of its periodic image was dropped. r²SCAN+rVV10 at 450 eV on a 1×1 k-mesh shifted off Γ began to relax 20 of their low structures, and went on with 5, of which 2 had the full settings. A potential also chose some of the relaxations' steps, but every structure here ends on DFT's own forces (at most 0.06 eV/Å, or 0.08 in the other relaxed methods).", "definitions": "A cluster is heaped if an atom sits on top of others, or stands over 1.2 Å above one and clearly further from the slab, so an upright one counts. Any other is called flat, and can be tilted, puckered or even three-dimensional. Either may be a saddle. One under which a bond of the slab has parted counts apart, as reacted. Reactions, alloying and defects weren't searched for. But for their difference, the energies are of the lower of flat and heaped, and a positive binding is a gain.", "known_errors": "This method missed our own marks against measurements. In r²SCAN+rVV10, dimers' binding on metals had a median error of 47% (0.09 eV; always guessing the measured median gives 34%), too strong in 6 of 14, with the right sign in 10 of 11 changes over 0.1 eV. Lone atoms' binding, nearly all on metals, had a median error of 26% (0.53 eV; always guessing the measured median gives 15%), too strong in 21 of 26, with the right sign in 48 of 62 changes over 0.1 eV. Whether the flat cluster of six is the lower gave the observed wetting in 50 of 59 pairs, and wrongly said 'wets' in 9 and 'does not wet' in 0, while guessing that metals alone are wetted gets 50. No nitride, silica or passivated face was among these. A search of twice the effort from another seed, on 25 random pairs of this sort, ended over 0.1 eV lower for 8 of 129 structures and as much higher for 1 (by at most 1.2 eV, or 11% of that one's binding against free atoms). It found 6 forms that the first hadn't, and missed 3. With a denser mesh (and a metal one layer thicker) or a wider sheet, the binding per atom of 12 clusters of four against free atoms moved by at most 0.09 eV (2%). Heaped less flat moved by at most 0.11 eV (10% of its mean size), but for one case whose new search missed the lowest heap, by 2.0 eV.", "doubts": ["Some of these results are doubtful; see the notes after them."], "energies_eV": {"heaped less flat, for the whole cluster (positive if flat is lower)": {"r²SCAN+rVV10": -0.64, "PBEsol": -1.17, "rev-vdW-DF2": -0.69, "HSE06+D3(BJ)": -0.25}, "binding per atom, against lone adatoms": {"r²SCAN+rVV10": 1.24, "PBEsol": 1.44, "rev-vdW-DF2": 1.44, "HSE06+D3(BJ)": 0.81}, "binding of the last atom, against a lone adatom": {"r²SCAN+rVV10": 2.45, "PBEsol": 2.7, "rev-vdW-DF2": 2.57}, "energy per atom over the bulk metal": {"r²SCAN+rVV10": 3.27, "PBEsol": 3.26, "rev-vdW-DF2": 3.2}, "binding per atom, against free atoms": {"r²SCAN+rVV10": 3.4, "PBEsol": 4.51, "rev-vdW-DF2": 3.96, "HSE06+D3(BJ)": 2.96}, "binding against two clusters, of 2 and 2 atoms": {"r²SCAN+rVV10": 3.58, "PBEsol": 4.59, "rev-vdW-DF2": 4.2, "HSE06+D3(BJ)": 2.37}}, "agreement_on_the_sign": {"heaped less flat, for the whole cluster (positive if flat is lower)": "all 4 methods agree", "binding per atom, against lone adatoms": "all 4 methods agree"}, "structures_in_r²SCAN+rVV10": {"surface_cell_ang": [[13.2, 0.0], [6.6, 11.43]], "flat": {"shape": "planar", "raised_atoms": 0, "distances_between_neighbours_ang": [2.29, 2.29, 2.29, 2.29, 3.2, 3.27], "each_atom's_nearest_in_the_slab_ang": ["Se 2.55", "Se 2.42", "Se 2.58", "Se 2.39"], "heights_over_the_clean_slab's_highest_atom_but_H_ang": [2.34, 2.36, 2.31, 2.33], "largest_move_of_a_slab_atom_but_H_ang": 0.08, "bader_charge_e": 0.37, "atoms'_Hirshfeld_moments_muB": [-1.4, -1.0, 1.4, 0.9], "moment_of_the_cell_muB": 0.0, "highest_filled_and_lowest_empty_level_on_the_mesh_from_the_vacuum_eV": [-4.35, -3.76], "binding_within_the_cluster_lifted_off_and_frozen_eV": 10.31, "binding_of_that_frozen_cluster_to_the_slab_eV": 2.66, "distance_to_its_periodic_image_ang": 10.0, "atoms_from_its_middle_ang": ["Ru 0.14 -1.63 0.01", "Ru 1.60 0.14 0.02", "Ru -0.14 1.63 -0.02", "Ru -1.60 -0.14 -0.01"], "nearest_slab_atoms_ang": ["Se -1.74 0.05 -2.39", "Se 1.67 0.04 -2.39", "Se -0.02 -2.78 -2.26", "Se -0.04 2.87 -2.28"]}, "heaped": {"shape": "three-dimensional", "raised_atoms": 1, "distances_between_neighbours_ang": [2.41, 2.41, 2.41, 2.62, 2.62, 2.62], "each_atom's_nearest_in_the_slab_ang": ["Se 3.64", "Se 2.32, Se 2.54, Se 2.54", "Se 2.32, Se 2.54, Se 2.54", "Se 2.32, Se 2.54, Se 2.54"], "heights_over_the_clean_slab's_highest_atom_but_H_ang": [3.28, 1.4, 1.4, 1.4], "largest_move_of_a_slab_atom_but_H_ang": 0.35, "bader_charge_e": 0.36, "atoms'_Hirshfeld_moments_muB": [1.6, 0.0, 0.0, 0.0], "moment_of_the_cell_muB": 2.0, "highest_filled_and_lowest_empty_level_on_the_mesh_from_the_vacuum_eV": [-4.4, -3.58], "binding_within_the_cluster_lifted_off_and_frozen_eV": 10.02, "binding_of_that_frozen_cluster_to_the_slab_eV": 3.59, "distance_to_its_periodic_image_ang": 10.6, "atoms_from_its_middle_ang": ["Ru 0.00 0.00 1.41", "Ru 1.31 -0.76 -0.47", "Ru -1.31 -0.76 -0.47", "Ru 0.00 1.51 -0.47"], "nearest_slab_atoms_ang": ["Se 0.00 0.00 -2.23", "Se 1.66 2.87 -1.83", "Se 3.31 0.00 -1.83", "Se -1.66 2.87 -1.83", "Se 1.65 -2.87 -1.83", "Se -3.32 0.00 -1.83", "Se -1.65 -2.87 -1.83", "W 0.00 2.00 -3.63", "W 1.73 -1.00 -3.63", "W -1.74 -1.00 -3.63"]}}, "states_in_HSE06+D3(BJ)": {"flat": {"moment_of_the_cell_muB": 0.0, "highest_filled_and_lowest_empty_level_on_the_mesh_from_the_vacuum_eV": [-4.64, -3.52]}, "heaped": {"moment_of_the_cell_muB": 2.0, "highest_filled_and_lowest_empty_level_on_the_mesh_from_the_vacuum_eV": [-4.61, -3.33]}, "clean slab": {"band_edges_from_the_vacuum_on_a_3x3_mesh_through_Gamma_eV": [-5.48, -3.44]}, "D3's_part_of_heaped_less_flat_which_can_jump_with_coordination_eV": 0.22}, "lone_adatom": {"binding_against_the_free_atom_eV": {"r²SCAN+rVV10": 2.16, "PBEsol": 3.07, "rev-vdW-DF2": 2.52, "HSE06+D3(BJ)": 2.15}, "in_r²SCAN+rVV10": {"each_atom's_nearest_in_the_slab_ang": ["Se 2.36, Se 2.36, Se 2.36"], "heights_over_the_clean_slab's_highest_atom_but_H_ang": [1.22], "largest_move_of_a_slab_atom_but_H_ang": 0.2, "bader_charge_e": 0.2, "atoms'_Hirshfeld_moments_muB": [1.4], "moment_of_the_cell_muB": 2.0, "highest_filled_and_lowest_empty_level_on_the_mesh_from_the_vacuum_eV": [-4.66, -3.79]}}, "free_atom's_unpaired_electrons": {"r²SCAN+rVV10": 4.0, "PBEsol": 4.0, "rev-vdW-DF2": 4.0, "HSE06+D3(BJ)": 4.0}, "bulk_metal_cohesive_energy_eV": {"r²SCAN+rVV10": 6.67, "PBEsol": 7.77, "rev-vdW-DF2": 7.16}, "clean_slab_in_r²SCAN+rVV10": {"band_edges_from_the_vacuum_on_a_3x3_mesh_through_Gamma_eV": [-5.35, -3.64]}, "other_runs": "Those of the lone adatom, the clean slab and the other references are in this pair's record of two atoms, and each smaller cluster's in its own.", "notes_on_the_results": {"doubts": ["With 2 Ru a reacted structure lies lower in r²SCAN+rVV10, so the intact ones that the energies use are only metastable."]}, "run_times": ["relaxations with a learned potential, and not DFT, 5 runs (52 atoms): 1 to 10 s each on one shared H100.", "search for a cluster's structures on the learned potential PET-MAD-S v1.6.0 (52 atoms): 205 s on 8 vCPUs (AMD EPYC).", "search for a cluster's structures on the learned potential PET-OMat-S v1.0.0 (52 atoms): 322 s on 8 vCPUs (AMD EPYC).", "r²SCAN+rVV10 points of a first look at a cluster, in the DFT code, 12 runs (52 atoms): 238 to 803 s each on 8 vCPUs (AMD EPYC).", "r²SCAN+rVV10 points of a first look at a cluster (first steps chosen on PET-MAD-S v1.6.0, corrected to them), in the DFT code, 5 runs (52 atoms): 261 to 911 s each on 8 vCPUs (AMD EPYC).", "r²SCAN+rVV10 points of a first look at a cluster (first steps chosen on PET-OMat-S v1.0.0, corrected to them), in the DFT code, 3 runs (52 atoms): 291 to 682 s each on 8 vCPUs (AMD EPYC).", "r²SCAN+rVV10 points that relax a cluster (first steps chosen on PET-MAD-S v1.6.0, corrected to them), in the DFT code, 4 runs (52 atoms): 85 to 317 s each on 8 vCPUs (AMD EPYC).", "r²SCAN+rVV10 points that relax a cluster, in the DFT code (52 atoms): 208 s on 8 vCPUs (AMD EPYC).", "r²SCAN+rVV10 points that relax a cluster, with the search for lower states (first steps chosen on PET-MAD-S v1.6.0, corrected to them), in the DFT code, 2 runs (52 atoms): 282 to 811 s each on 16 vCPUs (AMD EPYC).", "PBEsol points that relax a cluster, with the search for lower states (first steps chosen on PET-MAD-S v1.6.0, corrected to them), in the DFT code, 2 runs (52 atoms): 147 to 391 s each on 16 vCPUs (AMD EPYC).", "rev-vdW-DF2 points that relax a cluster, with the search for lower states (first steps chosen on PET-MAD-S v1.6.0, corrected to them), in the DFT code, 2 runs (52 atoms): 164 to 452 s each on 16 vCPUs (AMD EPYC).", "HSE06+D3(BJ) single point of a cluster on its slab, with the search for lower states, in the DFT code, 2 runs (52 atoms): 85 to 119 s each on one H200.", "r²SCAN+rVV10 single points of a cluster lifted off its slab, with the search for lower states, in the DFT code, 2 runs (4 atoms): 185 to 452 s each on 8 vCPUs (AMD EPYC, Intel Xeon)."]}